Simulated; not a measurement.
{"subject": "Diffusion of the Sc interstitial along the coincidence interface of Al3Sc(111) with Ru(0001)", "series": ["Interstitials diffusing along the coincidence interface of Al3Sc(111) with Ru(0001), in which the moving element changes", "Diffusion of the Sc interstitial along interfaces of Al3Sc (L12), in which the liner or cap changes"], "method": "Plane-wave PAW r²SCAN, at a cutoff of 450 eV, with no spin–orbit coupling, zero-point energy, tunnelling or entropy. The periodic cell has 124 sites and one defect, 10.0 Å from its images. Its size is fixed, as are the atoms at its second interface, 14.1 Å away through the Al3Sc and 8.4 Å on the other side. The perfect crystal's cell has 108 sites, and meshes that are about as dense. A learned potential proposed the defect's forms and the hops between them, some of several atoms at once, from 4.5 Å into the Al3Sc, where heights are negative, to 1.0 Å beyond the interface. An optimiser of ours then relaxed on r²SCAN's forces the forms that might be lowest, and the forms and saddles of the lowest routes, aiming at 0.03 eV/Å, on 4 k-points and with a Gaussian smearing of 0.25 eV. Those runs had no spin. Hops in which atoms pass from site to site in a ring round the cell, or that take an antisite about half its width from the rest of the defect, were left out. Each relaxed hop was traced from end to end, in steps that move no atom by more than about 1 Å, so a short one may have no points but its ends and its top. No frequencies were calculated. Each energy is a single point on 27 k-points, with a search for lower electronic states, extrapolated from a smearing of 0.15 eV. There the program solves a few k-points and interpolates to the rest, and the search's trials take a coarser mesh. The other methods are such single points on r²SCAN's deciding structures, on 27 k-points, scaled to their own volume of Al3Sc: PBEsol (360 eV, lengths × 0.9961) and RPBE (360 eV, lengths × 1.0128). Lengths, charges and moments are r²SCAN's. A route is a chain of hops that carries the defect on without end, at least partly along the named direction, and its migration barrier is its highest point over that defect's lowest form. Forms with Sc on the other element's site, beside an extra atom of that, were sought too, and a barrier counts from one if it's lowest. Hops to them weren't sought systematically, though any that turned up count, and that atom wasn't followed away. The clean interface has the crystal's composition, and a strongly bound defect may mean that a real one doesn't. Each migration barrier counts from the lowest state in its own cell, so where the interface binds the mover it can have a higher one than the crystal and still carry more.", "known_errors": "In random cases without a gap, a second search, twice as hard and on another potential, changed the easiest direction's value by 0.03 eV on average (2% of the mean value), and by over 0.1 eV in 4 of 32, and the other direction's by 0.02 eV on average (1% of the mean value), and by over 0.1 eV in 3 of 32. In tests, mostly of metals' grain boundaries, a new search in a cell of about twice the area changed the easiest direction's value by 0.15 eV on average (8% of the mean value), and by over 0.1 eV in 7 of 12, and the other direction's by 0.13 eV on average (6% of the mean value), and by over 0.1 eV in 3 of 11. One ordered boundary or interface at 0 K isn't a real one, which is more disordered and has many routes.", "lab_check": "This sort missed its lab check, of activation energies along wires' interfaces. Differences between liners or caps were off by 0.39 eV, or 128% of their measured size. Real liners and caps are often amorphous, and ours are crystals.", "clean_interface": {"method": "r²SCAN", "surface_cells_of_wire_and_partner": [3, 13], "angle_between_their_shortest_lattice_vectors_deg": 16.1, "wire_strain_percent": 0, "partner_principal_strains_percent": [2.7, 2.7], "wire_thickness_A": 14.1, "partner_thickness_A": 8.5, "wire_atoms_in_a_full_layer": 12, "wire_atoms_added_at_the_interface": 0, "wires_outer_layers": [{"atoms": 12, "spacing_from_the_partners_first_layer_A": 2.17}], "pairs_across_the_interface": {"Al-Ru": {"shortest_A": 2.42, "within_3.2_A": {"pairs_per_nm2": 31.1, "mean_A": 2.71}}, "Sc-Ru": {"shortest_A": 2.45, "within_3.79_A": {"pairs_per_nm2": 15.0, "mean_A": 3.11}}}, "work_of_separation_J_m2": 3.97, "work_of_parting_one_layer_within_the_wire_J_m2": 2.54, "found_by": "learned potentials' searches over translations and the number of the wire's formula units, with the lowest forms relaxed in r²SCAN. The orientation and termination were chosen, and the interface was kept sharp."}, "doubts": ["Some of these results are doubtful; see the notes after them."], "in_the_perfect_crystal": [{"defect": "the Sc interstitial", "searched": {"PET-MAD": {"starts": 156, "forms": 12, "paths": 297}, "r²SCAN": {"forms": 9, "paths": 2, "further_tops_looked_at": 6}}, "forms": [{"form": "A", "antisites": ["Sc on Al"], "atoms_between_sites": ["Al", "Al"], "Sc_atom_farthest_off_a_site": {"neighbours_A": {"Al": [2.83, 2.94, 2.94, 2.95, 2.95, 2.96, 2.96, 2.96, 2.97], "Sc": [3.01, 3.01, 3.02, 3.02]}, "next_atom_beyond_those_A": 4.12, "Voronoi_volume_A3": 17.9, "from_the_nearest_Sc_site_A": 2.89}, "host_atoms_well_off_their_sites": 2, "over_the_lowest_form_eV": {"r²SCAN": 0.0}}, {"form": "B", "antisites": ["Sc on Al"], "atoms_between_sites": ["Al"], "Sc_atom_farthest_off_a_site": {"neighbours_A": {"Al": [2.92, 2.92, 2.92, 2.92, 2.92, 2.92, 2.92, 2.92], "Sc": [3.0, 3.01, 3.01, 3.01]}, "next_atom_beyond_those_A": 3.55, "Voronoi_volume_A3": 18.0, "from_the_nearest_Sc_site_A": 2.89}, "host_atoms_well_off_their_sites": 2, "over_the_lowest_form_eV": {"r²SCAN": 0.13}}, {"form": "C", "atoms_between_sites": ["Sc"], "Sc_atom_farthest_off_a_site": {"neighbours_A": {"Al": [2.58, 2.58, 2.58, 2.58, 2.59, 2.59]}, "next_atom_beyond_those_A": 3.45, "Voronoi_volume_A3": 16.3, "from_the_nearest_Sc_site_A": 3.54}, "host_atoms_well_off_their_sites": 1, "over_the_lowest_form_eV": {"r²SCAN": 0.26}}, {"form": "D", "antisites": ["Sc on Al"], "atoms_between_sites": ["Al", "Al"], "Sc_atom_farthest_off_a_site": {"neighbours_A": {"Al": [2.89, 2.89, 2.9, 2.9, 2.9, 2.9, 2.92, 2.93], "Sc": [2.97, 2.97, 2.98, 2.98]}, "next_atom_beyond_those_A": 3.98, "Voronoi_volume_A3": 17.7, "from_the_nearest_Sc_site_A": 2.89}, "host_atoms_well_off_their_sites": 1, "over_the_lowest_form_eV": {"r²SCAN": 0.41}}, {"form": "E", "antisites": ["Sc on Al"], "atoms_between_sites": ["Al", "Al"], "Sc_atom_farthest_off_a_site": {"neighbours_A": {"Al": [2.87, 2.87, 2.88, 2.88, 2.91, 2.91, 2.91, 2.91], "Sc": [2.97, 2.97, 3.0, 3.09]}, "next_atom_beyond_those_A": 4.05, "Voronoi_volume_A3": 17.7, "from_the_nearest_Sc_site_A": 2.87}, "host_atoms_well_off_their_sites": 1, "over_the_lowest_form_eV": {"r²SCAN": 0.45}}, {"form": "F", "antisites": ["Sc on Al"], "atoms_between_sites": ["Al", "Al"], "Sc_atom_farthest_off_a_site": {"neighbours_A": {"Al": [2.83, 2.83, 2.88, 2.88, 2.91, 2.91, 2.91, 2.91], "Sc": [2.94, 2.94, 3.01, 3.02]}, "next_atom_beyond_those_A": 3.96, "Voronoi_volume_A3": 17.5, "from_the_nearest_Sc_site_A": 2.85}, "host_atoms_well_off_their_sites": 1, "over_the_lowest_form_eV": {"r²SCAN": 0.46}}, {"form": "G", "antisites": ["Sc on Al"], "atoms_between_sites": ["Al", "Al"], "Sc_atom_farthest_off_a_site": {"neighbours_A": {"Al": [2.8, 2.86, 2.87, 2.88, 2.89, 2.91, 2.92, 2.96], "Sc": [2.95, 2.96, 3.0, 3.07]}, "next_atom_beyond_those_A": 4.02, "Voronoi_volume_A3": 17.6, "from_the_nearest_Sc_site_A": 2.86}, "host_atoms_well_off_their_sites": 2, "over_the_lowest_form_eV": {"r²SCAN": 0.47}}, {"form": "H", "antisites": ["Sc on Al"], "atoms_between_sites": ["Al", "Al"], "Sc_atom_farthest_off_a_site": {"neighbours_A": {"Al": [2.87, 2.87, 2.9, 2.9, 2.91, 2.91, 2.91, 2.91], "Sc": [2.97, 2.97, 2.97, 2.98]}, "next_atom_beyond_those_A": 4.04, "Voronoi_volume_A3": 17.6, "from_the_nearest_Sc_site_A": 2.88}, "host_atoms_well_off_their_sites": 2, "over_the_lowest_form_eV": {"r²SCAN": 0.49}}], "main_hops": [{"hop": 1, "between_forms": ["A", "F"], "atoms_that_move_A": [["Al", 1.93], ["Al", 1.92], ["Al", 1.17], ["Al", 1.14]], "Al_at_the_top": {"neighbours_A": {"Al": [2.41, 2.45, 2.49, 2.49, 2.8], "Sc": [2.63, 2.93, 2.93]}, "next_atom_beyond_those_A": 3.27, "Voronoi_volume_A3": 14.9}, "top_over_its_two_ends_eV": {"r²SCAN": [0.66, 0.2]}, "top_over_the_lowest_form_eV": {"r²SCAN": 0.66}}, {"hop": 2, "between_forms": ["A", "C"], "atoms_that_move_A": [["Al", 2.39], ["Sc", 2.14], ["Al", 1.23]], "Al_at_the_top": {"neighbours_A": {"Al": [2.5, 2.5, 2.51, 2.51, 2.57], "Sc": [2.76]}, "next_atom_beyond_those_A": 3.42, "Voronoi_volume_A3": 16.1}, "top_over_its_two_ends_eV": {"r²SCAN": [0.8, 0.54]}, "top_over_the_lowest_form_eV": {"r²SCAN": 0.8}}], "lowest_route_in_any_direction": {"hops_in_a_repeat": 4, "repeat_A": 4.09, "highest_hop": 2, "migration_barrier_eV": {"r²SCAN": 0.8, "PBEsol": 0.82, "RPBE": 0.79}}}], "at_the_interface": [{"defect": "the Sc interstitial", "searched": {"PET-MAD": {"starts": 241, "forms": 48, "paths": 1597}, "r²SCAN": {"forms": 6, "paths": 3, "further_tops_looked_at": 11}}, "forms": [{"form": "A", "atoms_between_sites": ["Al", "Al", "Sc", "Sc"], "Sc_atom_farthest_off_a_site": {"height_A": -1.65, "neighbours_A": {"Al": [2.53, 2.59, 2.64, 2.73, 2.76, 2.81], "Sc": [2.9, 3.03], "Ru": [2.97, 3.16]}, "next_atom_beyond_those_A": 3.52, "Voronoi_volume_A3": 16.4, "from_the_nearest_Sc_site_A": 3.27}, "host_atoms_well_off_their_sites": 1, "over_the_lowest_form_eV": {"r²SCAN": 0.0}}, {"form": "B", "antisites": ["Sc on Al"], "atoms_between_sites": ["Al", "Al", "Al", "Sc"], "Sc_atom_farthest_off_a_site": {"height_A": -1.06, "neighbours_A": {"Ru": [2.52, 2.68, 3.14, 3.25], "Al": [2.59, 2.72, 2.79, 2.89, 2.95, 3.12], "Sc": [2.95, 3.13, 3.32]}, "next_atom_beyond_those_A": 3.85, "Voronoi_volume_A3": 16.7, "from_the_nearest_Sc_site_A": 2.48}, "host_atoms_well_off_their_sites": 2, "over_the_lowest_form_eV": {"r²SCAN": 0.38}}, {"form": "C", "antisites": ["Sc on Al"], "atoms_between_sites": ["Al"], "Sc_atom_farthest_off_a_site": {"height_A": -1.01, "neighbours_A": {"Ru": [2.42, 2.81, 3.07, 3.27], "Al": [2.67, 2.73, 2.75, 2.97, 3.0, 3.12], "Sc": [3.0, 3.03, 3.27]}, "next_atom_beyond_those_A": 3.86, "Voronoi_volume_A3": 16.8, "from_the_nearest_Sc_site_A": 2.65}, "host_atoms_well_off_their_sites": 2, "over_the_lowest_form_eV": {"r²SCAN": 0.45}}, {"form": "D", "antisites": ["Sc on Al"], "atoms_between_sites": ["Al", "Al", "Al"], "Sc_atom_farthest_off_a_site": {"height_A": -0.96, "neighbours_A": {"Ru": [2.49, 2.69, 2.77], "Al": [2.72, 2.73, 2.83, 2.95, 3.1, 3.12], "Sc": [2.95, 3.02, 3.09]}, "next_atom_beyond_those_A": 3.58, "Voronoi_volume_A3": 16.5, "from_the_nearest_Sc_site_A": 2.76}, "host_atoms_well_off_their_sites": 2, "over_the_lowest_form_eV": {"r²SCAN": 0.56}}, {"form": "E", "antisites": ["Sc on Al"], "atoms_between_sites": ["Al"], "Sc_atom_farthest_off_a_site": {"height_A": -0.95, "neighbours_A": {"Ru": [2.48, 2.73, 2.77], "Al": [2.73, 2.8, 2.87, 2.94, 3.05, 3.15], "Sc": [2.97, 3.02, 3.12]}, "next_atom_beyond_those_A": 3.62, "Voronoi_volume_A3": 16.7, "from_the_nearest_Sc_site_A": 2.8}, "host_atoms_well_off_their_sites": 2, "over_the_lowest_form_eV": {"r²SCAN": 0.58}}, {"form": "F", "antisites": ["Sc on Al"], "atoms_between_sites": ["Al", "Al"], "Sc_atom_farthest_off_a_site": {"height_A": -1.07, "neighbours_A": {"Ru": [2.41, 2.98, 3.02], "Al": [2.78, 2.98, 3.0, 3.08, 3.09, 3.14], "Sc": [2.93, 3.03, 3.08]}, "next_atom_beyond_those_A": 3.29, "Voronoi_volume_A3": 17.8, "from_the_nearest_Sc_site_A": 2.86}, "host_atoms_well_off_their_sites": 2, "over_the_lowest_form_eV": {"r²SCAN": 1.2}}], "main_hops": [], "lowest_route_along_[10-1]": "None was finished.", "lowest_route_along_[-12-1]": "None was finished."}], "no_result": "These searches give no migration barrier along the interface.", "notes_on_the_results": {"doubts": ["For the Sc interstitial, at the interface: in this narrow cell its displaced atoms can form a row that closes on its own image, which is no lone defect. Such forms were set aside, with the hops whose proposed paths pass them, though one such form lies 1.26 eV lower in r²SCAN, at the relaxations' settings. ", "For the Sc interstitial, at the interface: in its lowest form the two sides have sheared by 0.4 Å, which one defect couldn't do to a wide interface, so its energy depends on the cell's coverage.", "For the Sc interstitial, at the interface: the host can rebuild around it into a structure that is 2.73 eV lower in r²SCAN, at the relaxations' settings. That was set aside, so its forms here are only metastable, and a route through rebuilt ones might have a lower top.", "For the Sc interstitial, in the perfect crystal: its lowest form has an atom on another element's site, and might come apart.", "For the Sc interstitial, in the perfect crystal: its route in any direction passes a form with an atom on another element's site, and such routes weren't sought systematically."]}, "run_times": ["search for forms and paths on the learned potential PET-MAD, 2 runs (125 atoms): 2,769 to 5,788 s each on 16 vCPUs (AMD EPYC, Intel Xeon).", "r²SCAN relaxations of forms, paths and saddles in the DFT code, 40 runs (109 to 125 atoms): 160 to 6,443 s each on 8 vCPUs (AMD EPYC, AMD EPYC 9755, Intel Xeon).", "search for forms and paths on the learned potential PET-MAD, 18 runs (109 to 125 atoms): 4 to 2,677 s each on 8 vCPUs (AMD EPYC, Intel Xeon).", "r²SCAN single point, with a search for lower electronic states, in the DFT code, 6 runs (125 atoms): 33 to 55 s each on one H100.", "PBEsol stresses of the perfect crystal, for its lattice, in the DFT code (4 atoms): 5 s on 16 vCPUs (AMD EPYC).", "PBEsol single point, with a search for lower electronic states, in the DFT code (125 atoms): 19 s on one H100.", "RPBE stresses of the perfect crystal, for its lattice, in the DFT code (4 atoms): 5 s on 16 vCPUs (AMD EPYC).", "RPBE single point, with a search for lower electronic states, in the DFT code (125 atoms): 23 s on one H100.", "r²SCAN single point, with a search for lower electronic states, in the DFT code (124 atoms): 32 s on one H200.", "PBEsol single point, with a search for lower electronic states, in the DFT code (124 atoms): 15 s on one H200.", "RPBE single point, with a search for lower electronic states, in the DFT code (124 atoms): 21 s on one H200.", "r²SCAN single point, with a search for lower electronic states, in the DFT code, 11 runs (108 to 109 atoms): 311 to 2,427 s each on 8 vCPUs (AMD EPYC, Intel Xeon).", "PBEsol single point, with a search for lower electronic states, in the DFT code, 3 runs (108 to 109 atoms): 115 to 413 s each on 8 vCPUs (AMD EPYC, Intel Xeon).", "RPBE single point, with a search for lower electronic states, in the DFT code, 3 runs (108 to 109 atoms): 105 to 436 s each on 8 vCPUs (AMD EPYC, Intel Xeon)."]}